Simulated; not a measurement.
{"material": "P6₃/m Nb₃Te₄(10-10) on Pnnm FeAs₂(010)", "family": "metals on semiconductors and insulators", "design": {"substrate": "FeAs2", "film": "Nb3Te4", "fit": 1}, "method": "One abrupt interface between two stoichiometric slabs in vacuum, at 0 K, with the film strained to the substrate. Indices are on the axes of each space group's standard setting. Each crystal was relaxed beforehand in r²SCAN+rVV10 in VASP. The learned potential PET-MAD ranked its faces and endings, and with D3 chose the arrangement, and but for magnetic metals and some other magnets set the film's thinning and inner displacements and each slab's far face, which DFT holds as they are. r²SCAN+rVV10 in our DFT code (PAW, 480 eV, dipole correction) relaxed up to 6 Å on each side of the interface, and the same atoms of each slab alone, for up to three pairs of endings. The values are those of the pair with the highest work of separation less the cost of its two cuts, which is the potential's less what the bare slabs gain in DFT. Band edges are those of the unstrained bulk crystals in HSE06, plus any spin–orbit shift from r²SCAN in VASP, lined up by the atoms' potentials in each slab's middle, and followed to the interface along any field there.", "check_against_measurements": {"summary": "The barriers were compared with published measurements on 249 pairs, whatever face was measured and with a pair's two barriers related by its measured gap, and were 0.45 eV off for electrons and 0.53 for holes (root mean square), with the largest misses on wide gaps. Their differences between two substrates under one metal beat predicting none, though for electrons only narrowly without the gaps of over 5 eV, but those between two metals on one substrate didn't: they were 0.44 eV off against 0.38, though 70% of those measured at 0.2 eV or more had the right sign. The works were compared with those of 62 pairs, mostly from liquid drops on ceramics or glass and then raised by 28% (the median by which the solid metals' calculated surface energies exceed their liquids' measured surface tensions), and were 0.76 J/m² too high on average, most of all on nitrides, SiC and diamond, and their differences were worse than predicting none (1.04 against 0.54 J/m²). The dipole is unchecked. Where two metals' barriers were calculated to differ by 0.65 eV or more, the measured difference was typically a third of that, so a ranking of metals is the calculation's, and may not hold in real contacts. The 25 electron barriers that were calculated at 0.6 eV or less, with 1.5 eV or more for holes, were 0.5 eV too low on average. About a fifth of the library was added after this comparison: most of its magnets, ordered alloys and semimetals, every crystal of over 24 atoms, and those with Pr, Nd or a noble gas. Eleven electron barriers with those metals, seven of them Cr's, were then 0.77 eV off, or 0.43 without Cr on BN, which was 2.2 eV too low. Three more were stopped unfinished.", "properties": {"electron barrier": {"bar": "missed, with an error in a change of substrate of 0.63 eV, against a bar of 0.40 and 1.31 for predicting no change", "least_change_taken_as_resolved": "0.65 eV"}, "hole barrier": {"bar": "missed, with an error in a change of substrate of 0.80 eV, against a bar of 0.40 and 1.71 for predicting no change", "least_change_taken_as_resolved": "0.8 eV"}}, "failed": {"a barrier's change between two metals on one substrate": "an error of 0.44 eV, against a bar of 0.40 and 0.38 for predicting no change", "work of separation": "an error in a change of 1.04 J/m², against a bar of 0.45 and 0.54 for predicting no change"}}, "known_limit": "Against measurements of liquid metals on crystals with a gap, this method's works of separation did worse than predicting no change. They are those of ideal, clean faces, and can be many times the measured ones, above all on diamond, SiC and nitrides.", "warnings": ["FeAs₂ is taken to have no magnetic order, and so has no spin here, whether or not r²SCAN would give it a moment.", "Nothing tests how far the two crystals would react in time, or whether this interface could be grown. Other faces, endings or oxygen contents can give very different values."], "caution": "Some of these results are doubtful; see the notes after them.", "substrate": {"formula": "FeAs2", "space_group": "Pnnm", "lattice_lengths_A": [5.241, 5.952, 2.864], "face": "(010)", "cells_in_the_ending": 1, "outer_planes_before_relaxing": "As, Fe at 0.8 Å, As at 1.6 Å, As at 3.0 Å", "on_the_relaxed_bare_face": "each element's outermost atom lies at a depth of 0.0 Å for As and 1.0 Å for Fe", "hse06_gap_eV": 1.32, "r2scan_rvv10_gap_without_spin_orbit_coupling_eV": 0.52, "spin_orbit_coupling_included": true, "bare_ionisation_energy_eV": 5.91, "bare_electron_affinity_eV": 4.59}, "film": {"formula": "Nb3Te4", "space_group": "P6_3/m", "lattice_lengths_A": [10.752, 10.752, 3.648], "face": "(10-10)", "cells_in_the_ending": 1, "outer_planes_before_relaxing": "Nb, Te at 0.3 Å, Te at 1.5 Å, Nb at 1.9 Å", "on_the_relaxed_bare_face": "each element's outermost atom lies at a depth of 0.0 Å for Te and 0.0 Å for Nb", "note": "The lattice lengths are the unstrained crystal's, and the bare levels the strained film's.", "bare_work_function_eV": 3.68}, "fit": "3 cells of Nb₃Te₄(10-10) on 8 of FeAs₂(010), with [0001] along [201], in 120.1 Å² and 276 atoms; the film is strained by +4.4% and −2.2% in the plane and −0.7% along its normal", "values": {"electron_barrier_eV": 0.41, "hole_barrier_eV": 0.91, "work_of_separation_J_per_m2": 1.02, "shortest_distance_across_A": 2.53, "interface_dipole_eV": -1.32}, "standard_errors": {"electron_barrier_eV": 0.2, "hole_barrier_eV": 0.2, "interface_dipole_eV": 0.2}, "definitions": {"electron_barrier_eV": "The substrate's conduction edge less the Fermi level.", "hole_barrier_eV": "The Fermi level less the substrate's valence edge.", "work_of_separation_J_per_m2": "The energy to part the interface into two relaxed slabs, with the film still strained.", "shortest_distance_across_A": "The shortest distance between an atom of the substrate and one of the film.", "interface_dipole_eV": "How far joining raises the film's levels against the substrate's, from where a common vacuum level puts them.", "standard_errors": "Rough allowances for tied endings, a field in a slab, charge in r²SCAN's bands or a semimetal's gap on the k-mesh. They aren't statistical, and leave out the method's own error."}, "search": ["the learned potential PET-MAD, with D3's dispersion, relaxed 32 placings of 2 pairs of endings, and has a work of separation of 1.30 J/m² for this one", "FeAs₂ ends, before relaxing and in one cell of its face, in As, Fe at 0.8 Å, As at 1.6 Å, As at 3.0 Å", "Nb₃Te₄ ends, before relaxing and in one cell of its face, in Nb, Te at 0.3 Å, Te at 1.5 Å, Nb at 1.9 Å"], "other_endings": ["in the same DFT with Nb₃Te₄ ending in Te, Te₂ at 0.6 Å, Nb at 1.1 Å, Nb₂ at 2.1 Å, which ranks 0.65 J/m² behind: electron barrier 0.38 eV, hole barrier 0.95 eV, dipole −0.20 eV and work of separation 0.38 J/m², with a bare work function of 4.76 eV for Nb₃Te₄ and Te–As nearest across (its joined cell's furthest atom, of Te, moved 0.48 Å; less sure, for charge in r²SCAN's own bands and states deep in a bare slab's gap)"], "bonding": "shortest distance across 2.53 Å (Nb–As, the film's atom first); contacts within 1.17 times their covalent radii and 0.7 Å of both atoms' shortest: Nb–As 4.2 per nm² at 2.53–2.94 Å, Nb–Fe 2.5 per nm² at 2.66–3.43 Å, Te–As 0.8 per nm² at 2.74 Å, Te–Fe 0.8 per nm² at 2.87 Å", "structure": {"cell_A": [[2.864, 10.482, 0.0], [-11.454, 0.0, 0.0], [0.0, 0.0, 56.0]], "symbols": "As Fe As As Fe As As Fe As As Fe As As Fe As As Fe As As Fe As As Fe As As Fe As As Fe As As Fe As As Fe As As Fe As As Fe As As Fe As As Fe As As Fe As As Fe As As Fe As As Fe As As Fe As As Fe As As Fe As As Fe As As Fe As As Fe As As Fe As As Fe As As Fe As As Fe As As Fe As As Fe As As Fe As As Fe As As Fe As As Fe As As Fe As As Fe As As Fe As As Fe As As Fe As As Fe As As Fe As As Fe As As Fe As As Fe As As Fe As As Fe As As Fe As As Fe As As Fe As As Fe As As Fe As As Fe As As Fe As As Fe As As Fe As As Fe As As Fe As As Fe As As Fe As As Fe As As Fe As As Fe As Te Te Te Nb Nb Nb Nb Te Te Te Nb Te Te Nb Te Te Te Nb Nb Nb Nb Te Te Te Nb Te Te Nb Te Te Te Nb Nb Nb Nb Te Te Te Nb Te Te Nb Te Te Te Nb Nb Nb Nb Te Te Te Nb Te Te Nb Te Te Te Nb Nb Nb Nb Te Te Te Nb Te Te Nb Te Te Te Nb Nb Nb Nb Te Te Te Nb Te Te Nb", "substrate_atoms": 192, "positions_from_the_learned_potential_A": [[-8.59, 4.29, 7.53], [-7.16, 2.69, 8.49], [-8.59, 0.96, 9.18], [-7.16, 3.56, 10.56], [-8.59, 0.0, 11.35], [-7.16, 1.67, 12.17], [-8.59, 4.31, 13.49], [-7.16, 2.62, 14.31], [-8.59, 0.94, 15.12], [-7.16, 3.56, 16.46], [-8.59, 0.0, 17.28], [-7.16, 1.69, 18.1], [-8.59, 4.31, 19.44], [-7.16, 2.62, 20.26], [-8.59, 0.94, 21.08], [-7.16, 3.56, 22.42], [-8.59, 0.0, 23.23], [-7.16, 1.69, 24.05], [-8.58, 4.3, 25.38], [-7.15, 2.62, 26.19], [-8.59, 0.97, 27.02], [-7.03, 3.57, 28.34], [-8.62, 0.08, 29.26], [-7.0, 1.69, 29.93], [-8.59, 9.53, 7.53], [-7.16, 7.93, 8.49], [-8.59, 6.2, 9.18], [-7.16, 8.8, 10.56], [-8.59, 5.25, 11.35], [-7.16, 6.91, 12.17], [-8.59, 9.55, 13.49], [-7.16, 7.86, 14.31], [-8.59, 6.18, 15.12], [-7.16, 8.8, 16.46], [-8.59, 5.24, 17.28], [-7.16, 6.93, 18.1], [-8.59, 9.55, 19.44], [-7.16, 7.86, 20.26], [-8.59, 6.18, 21.08], [-7.16, 8.8, 22.42], [-8.59, 5.24, 23.23], [-7.16, 6.93, 24.05], [-8.61, 9.53, 25.38], [-7.15, 7.9, 26.19], [-8.52, 6.18, 26.99], [-7.16, 8.96, 28.29], [-8.24, 5.27, 29.19], [-6.89, 7.05, 29.79], [-5.72, 4.29, 7.53], [-4.3, 2.69, 8.49], [-5.72, 0.96, 9.18], [-4.29, 3.56, 10.56], [-5.72, 0.0, 11.35], [-4.29, 1.67, 12.17], [-5.73, 4.31, 13.49], [-4.3, 2.62, 14.31], [-5.73, 0.94, 15.12], [-4.3, 3.56, 16.46], [-5.73, 0.0, 17.28], [-4.3, 1.69, 18.1], [-5.73, 4.31, 19.44], [-4.3, 2.62, 20.26], [-5.73, 0.94, 21.08], [-4.3, 3.56, 22.42], [-5.73, 0.0, 23.23], [-4.3, 1.69, 24.05], [-5.72, 4.28, 25.36], [-4.3, 2.6, 26.19], [-5.72, 0.92, 26.97], [-4.29, 3.51, 28.38], [-5.67, 0.05, 29.06], [-4.27, 1.66, 30.13], [-5.72, 9.53, 7.53], [-4.3, 7.93, 8.49], [-5.72, 6.2, 9.18], [-4.29, 8.8, 10.56], [-5.72, 5.25, 11.35], [-4.29, 6.91, 12.17], [-5.73, 9.55, 13.49], [-4.3, 7.86, 14.31], [-5.73, 6.18, 15.12], [-4.3, 8.8, 16.46], [-5.73, 5.24, 17.28], [-4.3, 6.93, 18.1], [-5.73, 9.55, 19.44], [-4.3, 7.86, 20.26], [-5.73, 6.18, 21.08], [-4.3, 8.8, 22.42], [-5.73, 5.24, 23.23], [-4.3, 6.93, 24.05], [-5.72, 9.56, 25.39], [-4.31, 7.89, 26.2], [-5.69, 6.18, 26.95], [-4.27, 8.88, 28.37], [-5.58, 5.33, 29.05], [-4.2, 6.99, 30.02], [-2.86, 4.29, 7.53], [-1.43, 2.69, 8.49], [-2.86, 0.96, 9.18], [-1.43, 3.56, 10.56], [-2.86, 0.0, 11.35], [-1.43, 1.67, 12.17], [-2.86, 4.31, 13.49], [-1.43, 2.62, 14.31], [-2.86, 0.94, 15.12], [-1.43, 3.56, 16.46], [-2.86, 0.0, 17.28], [-1.43, 1.69, 18.1], [-2.86, 4.31, 19.44], [-1.43, 2.62, 20.26], [-2.86, 0.94, 21.08], [-1.43, 3.56, 22.42], [-2.86, 0.0, 23.23], [-1.43, 1.69, 24.05], [-2.88, 4.27, 25.35], [-1.45, 2.6, 26.17], [-2.88, 0.9, 26.97], [-1.56, 3.57, 28.26], [-2.89, 0.02, 29.05], [-1.6, 1.73, 29.88], [-2.86, 9.53, 7.53], [-1.43, 7.93, 8.49], [-2.86, 6.2, 9.18], [-1.43, 8.8, 10.56], [-2.86, 5.25, 11.35], [-1.43, 6.91, 12.17], [-2.86, 9.55, 13.49], [-1.43, 7.86, 14.31], [-2.86, 6.18, 15.12], [-1.43, 8.8, 16.46], [-2.86, 5.24, 17.28], [-1.43, 6.93, 18.1], [-2.86, 9.55, 19.44], [-1.43, 7.86, 20.26], [-2.86, 6.18, 21.08], [-1.43, 8.8, 22.42], [-2.86, 5.24, 23.23], [-1.43, 6.93, 24.05], [-2.87, 9.53, 25.36], [-1.45, 7.86, 26.18], [-2.89, 6.17, 26.94], [-1.44, 8.78, 28.36], [-2.94, 5.3, 29.01], [-1.59, 6.93, 30.06], [0.0, 4.29, 7.53], [-10.02, 2.69, 8.49], [0.0, 0.96, 9.18], [-10.02, 3.56, 10.56], [-11.45, 0.0, 11.35], [-10.02, 1.67, 12.17], [0.0, 4.31, 13.49], [-10.02, 2.62, 14.31], [-0.0, 0.94, 15.12], [-10.02, 3.56, 16.46], [0.0, 0.0, 17.28], [-10.02, 1.69, 18.1], [0.0, 4.31, 19.44], [-10.02, 2.62, 20.26], [-0.0, 0.94, 21.08], [-10.02, 3.56, 22.42], [0.0, 0.0, 23.23], [-10.02, 1.69, 24.05], [-0.02, 4.28, 25.35], [-10.02, 2.66, 26.2], [-0.02, 0.93, 26.99], [-10.04, 3.84, 28.35], [-0.07, 0.04, 29.18], [-10.13, 1.79, 29.68], [0.0, 9.53, 7.53], [1.43, 7.93, 8.49], [0.0, 6.2, 9.18], [1.43, 8.8, 10.56], [0.0, 5.25, 11.35], [1.43, 6.91, 12.17], [-0.0, 9.55, 13.49], [1.43, 7.86, 14.31], [-0.0, 6.18, 15.12], [1.43, 8.8, 16.46], [0.0, 5.24, 17.28], [1.43, 6.93, 18.1], [-0.0, 9.55, 19.44], [1.43, 7.86, 20.26], [-0.0, 6.18, 21.08], [1.43, 8.8, 22.42], [0.0, 5.24, 23.23], [1.43, 6.93, 24.05], [-0.0, 9.51, 25.37], [1.44, 7.84, 26.23], [-0.05, 6.16, 26.95], [1.4, 8.77, 28.4], [-0.38, 5.3, 29.01], [1.41, 6.53, 29.71], [-5.12, 4.85, 48.47], [-7.83, 7.73, 48.16], [-0.28, 8.93, 48.0], [1.17, 6.63, 47.28], [-4.05, 6.42, 46.49], [-6.87, 5.5, 46.41], [0.59, 8.71, 45.32], [-9.35, 6.39, 44.73], [-2.07, 7.69, 44.91], [-5.74, 7.05, 44.4], [-3.32, 6.18, 42.77], [0.29, 8.87, 42.42], [-5.17, 4.82, 41.21], [-1.55, 7.52, 40.86], [0.95, 6.69, 39.31], [-2.69, 5.97, 38.71], [-6.83, 7.3, 38.7], [-5.32, 4.96, 38.24], [2.0, 8.25, 37.29], [-0.68, 7.2, 37.09], [-5.75, 7.03, 36.12], [-4.25, 4.7, 35.66], [-8.37, 6.0, 35.75], [0.39, 8.81, 35.08], [-8.5, 7.93, 33.65], [-5.89, 7.13, 33.08], [0.89, 6.65, 32.39], [-7.98, 5.83, 31.73], [-6.08, 1.36, 48.47], [-8.79, 4.24, 48.16], [-1.24, 5.43, 48.0], [0.22, 3.13, 47.28], [-5.01, 2.93, 46.49], [-7.83, 2.0, 46.41], [-0.37, 5.21, 45.32], [-10.3, 2.9, 44.73], [-3.02, 4.2, 44.91], [-6.7, 3.55, 44.4], [-4.27, 2.69, 42.77], [-0.66, 5.38, 42.42], [-6.12, 1.33, 41.21], [-2.51, 4.02, 40.86], [-0.01, 3.2, 39.31], [-3.65, 2.48, 38.71], [-7.79, 3.81, 38.7], [-6.27, 1.47, 38.24], [1.05, 4.76, 37.29], [-1.63, 3.7, 37.09], [-6.72, 3.54, 36.11], [-5.21, 1.21, 35.66], [-9.32, 2.45, 35.72], [-0.59, 5.28, 35.1], [-9.48, 4.44, 33.71], [-6.82, 3.69, 33.07], [0.08, 3.09, 32.23], [-8.76, 2.2, 31.75], [-4.17, 8.34, 48.47], [-9.74, 0.75, 48.16], [-2.19, 1.94, 48.0], [2.13, 10.12, 47.28], [-3.1, 9.91, 46.49], [-5.92, 8.99, 46.41], [-1.32, 1.72, 45.32], [-8.39, 9.89, 44.73], [-3.97, 0.7, 44.91], [-7.65, 0.06, 44.4], [-2.36, 9.67, 42.77], [-1.61, 1.88, 42.42], [-4.22, 8.32, 41.21], [-3.46, 0.53, 40.86], [1.9, 10.19, 39.31], [-1.74, 9.47, 38.71], [-8.74, 0.32, 38.7], [-4.36, 8.45, 38.24], [0.09, 1.27, 37.29], [-2.59, 0.21, 37.09], [-7.66, 0.01, 36.12], [-3.27, 8.18, 35.67], [-7.41, 9.48, 35.73], [-1.53, 1.77, 35.08], [-10.39, 0.87, 33.58], [-7.72, 0.04, 33.08], [2.19, 9.98, 31.86], [-6.65, 9.28, 31.36]], "relaxed_positions_A": [[-8.59, 4.29, 7.53], [-7.16, 2.69, 8.49], [-8.59, 0.96, 9.18], [-7.16, 3.56, 10.56], [-8.59, 0.0, 11.35], [-7.16, 1.67, 12.17], [-8.59, 4.31, 13.49], [-7.16, 2.62, 14.31], [-8.59, 0.94, 15.12], [-7.16, 3.56, 16.46], [-8.59, 0.0, 17.28], [-7.16, 1.69, 18.1], [-8.59, 4.31, 19.44], [-7.16, 2.62, 20.26], [-8.59, 0.94, 21.08], [-7.16, 3.56, 22.42], [-8.59, 0.0, 23.23], [-7.16, 1.69, 24.05], [-8.57, 4.3, 25.4], [-7.15, 2.61, 26.21], [-8.59, 0.97, 27.05], [-7.04, 3.54, 28.37], [-8.61, 0.1, 29.25], [-7.02, 1.65, 29.96], [-8.59, 9.53, 7.53], [-7.16, 7.93, 8.49], [-8.59, 6.2, 9.18], [-7.16, 8.8, 10.56], [-8.59, 5.25, 11.35], [-7.16, 6.91, 12.17], [-8.59, 9.55, 13.49], [-7.16, 7.86, 14.31], [-8.59, 6.18, 15.12], [-7.16, 8.8, 16.46], [-8.59, 5.24, 17.28], [-7.16, 6.93, 18.1], [-8.59, 9.55, 19.44], [-7.16, 7.86, 20.26], [-8.59, 6.18, 21.08], [-7.16, 8.8, 22.42], [-8.59, 5.24, 23.23], [-7.16, 6.93, 24.05], [-8.6, 9.53, 25.4], [-7.15, 7.89, 26.2], [-8.52, 6.17, 27.04], [-7.16, 8.94, 28.34], [-8.21, 5.26, 29.23], [-6.91, 7.06, 29.85], [-5.72, 4.29, 7.53], [-4.3, 2.69, 8.49], [-5.72, 0.96, 9.18], [-4.29, 3.56, 10.56], [-5.72, 0.0, 11.35], [-4.29, 1.67, 12.17], [-5.73, 4.31, 13.49], [-4.3, 2.62, 14.31], [-5.73, 0.94, 15.12], [-4.3, 3.56, 16.46], [-5.73, 0.0, 17.28], [-4.3, 1.69, 18.1], [-5.73, 4.31, 19.44], [-4.3, 2.62, 20.26], [-5.73, 0.94, 21.08], [-4.3, 3.56, 22.42], [-5.73, 0.0, 23.23], [-4.3, 1.69, 24.05], [-5.72, 4.28, 25.38], [-4.3, 2.59, 26.21], [-5.72, 0.91, 26.99], [-4.29, 3.52, 28.41], [-5.7, 0.01, 29.06], [-4.27, 1.59, 30.15], [-5.72, 9.53, 7.53], [-4.3, 7.93, 8.49], [-5.72, 6.2, 9.18], [-4.29, 8.8, 10.56], [-5.72, 5.25, 11.35], [-4.29, 6.91, 12.17], [-5.73, 9.55, 13.49], [-4.3, 7.86, 14.31], [-5.73, 6.18, 15.12], [-4.3, 8.8, 16.46], [-5.73, 5.24, 17.28], [-4.3, 6.93, 18.1], [-5.73, 9.55, 19.44], [-4.3, 7.86, 20.26], [-5.73, 6.18, 21.08], [-4.3, 8.8, 22.42], [-5.73, 5.24, 23.23], [-4.3, 6.93, 24.05], [-5.72, 9.57, 25.4], [-4.31, 7.88, 26.21], [-5.69, 6.18, 26.99], [-4.31, 8.83, 28.42], [-5.63, 5.31, 29.07], [-4.23, 6.92, 30.11], [-2.86, 4.29, 7.53], [-1.43, 2.69, 8.49], [-2.86, 0.96, 9.18], [-1.43, 3.56, 10.56], [-2.86, 0.0, 11.35], [-1.43, 1.67, 12.17], [-2.86, 4.31, 13.49], [-1.43, 2.62, 14.31], [-2.86, 0.94, 15.12], [-1.43, 3.56, 16.46], [-2.86, 0.0, 17.28], [-1.43, 1.69, 18.1], [-2.86, 4.31, 19.44], [-1.43, 2.62, 20.26], [-2.86, 0.94, 21.08], [-1.43, 3.56, 22.42], [-2.86, 0.0, 23.23], [-1.43, 1.69, 24.05], [-2.88, 4.28, 25.38], [-1.45, 2.6, 26.2], [-2.88, 0.9, 26.99], [-1.53, 3.55, 28.32], [-2.91, -0.03, 29.05], [-1.61, 1.71, 29.98], [-2.86, 9.53, 7.53], [-1.43, 7.93, 8.49], [-2.86, 6.2, 9.18], [-1.43, 8.8, 10.56], [-2.86, 5.25, 11.35], [-1.43, 6.91, 12.17], [-2.86, 9.55, 13.49], [-1.43, 7.86, 14.31], [-2.86, 6.18, 15.12], [-1.43, 8.8, 16.46], [-2.86, 5.24, 17.28], [-1.43, 6.93, 18.1], [-2.86, 9.55, 19.44], [-1.43, 7.86, 20.26], [-2.86, 6.18, 21.08], [-1.43, 8.8, 22.42], [-2.86, 5.24, 23.23], [-1.43, 6.93, 24.05], [-2.87, 9.53, 25.37], [-1.45, 7.86, 26.19], [-2.89, 6.19, 26.99], [-1.45, 8.75, 28.37], [-2.94, 5.29, 29.03], [-1.57, 6.92, 30.09], [0.0, 4.29, 7.53], [-10.02, 2.69, 8.49], [0.0, 0.96, 9.18], [-10.02, 3.56, 10.56], [-11.45, 0.0, 11.35], [-10.02, 1.67, 12.17], [0.0, 4.31, 13.49], [-10.02, 2.62, 14.31], [0.0, 0.94, 15.12], [-10.02, 3.56, 16.46], [0.0, 0.0, 17.28], [-10.02, 1.69, 18.1], [0.0, 4.31, 19.44], [-10.02, 2.62, 20.26], [0.0, 0.94, 21.08], [-10.02, 3.56, 22.42], [0.0, 0.0, 23.23], [-10.02, 1.69, 24.05], [-0.01, 4.28, 25.37], [-10.02, 2.65, 26.22], [-0.03, 0.94, 27.01], [-10.02, 3.79, 28.39], [-0.09, 0.06, 29.19], [-10.12, 1.77, 29.72], [0.0, 9.53, 7.53], [1.43, 7.93, 8.49], [0.0, 6.2, 9.18], [1.43, 8.8, 10.56], [0.0, 5.25, 11.35], [1.43, 6.91, 12.17], [0.0, 9.55, 13.49], [1.43, 7.86, 14.31], [0.0, 6.18, 15.12], [1.43, 8.8, 16.46], [0.0, 5.24, 17.28], [1.43, 6.93, 18.1], [0.0, 9.55, 19.44], [1.43, 7.86, 20.26], [0.0, 6.18, 21.08], [1.43, 8.8, 22.42], [0.0, 5.24, 23.23], [1.43, 6.93, 24.05], [0.0, 9.5, 25.38], [1.45, 7.82, 26.26], [-0.05, 6.16, 27.0], [1.43, 8.75, 28.44], [-0.33, 5.29, 29.05], [1.44, 6.51, 29.81], [-5.08, 4.85, 48.59], [-7.79, 7.74, 48.29], [-0.24, 8.93, 48.12], [1.21, 6.63, 47.4], [-4.01, 6.42, 46.61], [-6.83, 5.5, 46.53], [0.63, 8.71, 45.44], [-9.31, 6.39, 44.85], [-2.03, 7.7, 45.03], [-5.7, 7.05, 44.52], [-3.28, 6.18, 42.89], [0.33, 8.87, 42.54], [-5.13, 4.82, 41.33], [-1.51, 7.52, 40.99], [0.99, 6.7, 39.43], [-2.65, 5.97, 38.84], [-6.79, 7.31, 38.82], [-5.28, 4.96, 38.36], [2.04, 8.26, 37.41], [-0.64, 7.2, 37.22], [-5.7, 7.02, 36.26], [-4.21, 4.68, 35.79], [-8.35, 6.02, 35.83], [0.45, 8.81, 35.2], [-8.47, 7.99, 33.7], [-5.87, 7.08, 33.24], [0.88, 6.68, 32.49], [-7.96, 5.83, 31.81], [-6.04, 1.36, 48.59], [-8.75, 4.24, 48.29], [-1.2, 5.43, 48.12], [0.26, 3.13, 47.4], [-4.97, 2.93, 46.61], [-7.79, 2.01, 46.53], [-0.33, 5.21, 45.44], [-10.26, 2.9, 44.85], [-2.98, 4.2, 45.03], [-6.66, 3.56, 44.52], [-4.23, 2.69, 42.89], [-0.62, 5.38, 42.54], [-6.08, 1.33, 41.33], [-2.47, 4.03, 40.99], [0.03, 3.2, 39.43], [-3.61, 2.48, 38.84], [-7.75, 3.81, 38.82], [-6.23, 1.47, 38.36], [1.09, 4.76, 37.41], [-1.59, 3.71, 37.22], [-6.67, 3.51, 36.26], [-5.16, 1.2, 35.79], [-9.3, 2.45, 35.8], [-0.56, 5.28, 35.23], [-9.51, 4.45, 33.79], [-6.87, 3.68, 33.16], [0.13, 3.17, 32.22], [-8.75, 2.12, 31.81], [-4.13, 8.35, 48.59], [-9.7, 0.75, 48.29], [-2.15, 1.94, 48.12], [2.17, 10.12, 47.4], [-3.06, 9.92, 46.61], [-5.88, 8.99, 46.53], [-1.28, 1.72, 45.44], [-8.35, 9.89, 44.85], [-3.93, 0.71, 45.03], [-7.61, 0.06, 44.52], [-2.32, 9.68, 42.89], [-1.57, 1.89, 42.54], [-4.18, 8.32, 41.33], [-3.42, 0.53, 40.99], [1.94, 10.19, 39.43], [-1.7, 9.47, 38.84], [-8.7, 0.32, 38.82], [-4.32, 8.46, 38.36], [0.13, 1.27, 37.41], [-2.55, 0.21, 37.22], [-7.6, -0.01, 36.27], [-3.23, 8.16, 35.8], [-7.37, 9.5, 35.81], [-1.47, 1.77, 35.19], [-10.39, 0.87, 33.62], [-7.7, 0.02, 33.21], [2.15, 10.01, 31.93], [-6.66, 9.2, 31.62]], "largest_force_eV_per_A": 0.018}, "notes_on_the_results": {"warnings": ["Alone, the slab of FeAs₂ has states deep in its gap, as a face that isn't fully reconstructed does. Its bare levels, the dipole and the work may therefore be far from a real surface's, and so may the line-up where the crystals hardly bond.", "The Fermi level has reached r²SCAN's own conduction band, whose carriers hold it back, so the barriers are less sure. The edges are read just behind the relaxed atoms."]}, "run_times": ["structure search with the learned potential PET-MAD and D3 (276 atoms): 409 s on 16 vCPUs (AMD EPYC).", "r²SCAN+rVV10 potentials and edges of a bulk crystal in our DFT code (6 atoms): 11 s on 16 vCPUs (AMD EPYC).", "HSE06 band edges of a bulk crystal in our DFT code (6 atoms): 8 s on 16 vCPUs (AMD EPYC).", "r²SCAN+rVV10 relaxation of a slab in our DFT code, 6 runs (84 to 276 atoms): 141 to 3,666 s each on 16 vCPUs (Intel Xeon).", "r²SCAN+rVV10 single point of a slab in our DFT code, 2 runs (276 atoms): 1,305 to 1,601 s each on 60 vCPUs (AMD EPYC, Intel Xeon).", "r²SCAN+rVV10 single point of a slab in our DFT code, 3 runs (84 to 192 atoms): 93 to 720 s each on 16 vCPUs (Intel Xeon)."]}